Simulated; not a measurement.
{"property": "segregation of a dopant, solute or vacancy to a planar fault", "host": "GaN", "host_structure": "wurtzite", "fault": "prismatic stacking fault on (1 1 -2 0), with a shift of 1/2[1 -1 0 1]", "guest": "Fe on a site of Ga, neutral", "series": ["Guests on sites of Ga at the prismatic stacking fault on (1 1 -2 0), with a shift of 1/2[1 -1 0 1] in wurtzite GaN"], "definition": "A segregation energy is that of the cell with the guest at a site, less that with it at the reference, 12.0 Å from the fault's middle. A negative one means that the fault binds the guest. The record is for this charge alone, which needn't be the stable one.", "method": "r²SCAN, with plane waves and PAW, in a fixed periodic cell of 240 sites, in which the faults lie 24 Å apart and the guest 10.4 Å from its images. The learned potential PET-MAD, which knows no charge, relaxed 24 starts, with the guest or its neighbours pushed off each site. r²SCAN relaxed every atom, from each ideal site, shaken and without symmetry. The plane waves faded out smoothly about a cutoff of 510 eV, with Gaussian smearing of 0.01 eV, and energies are taken to zero width. The k-mesh was 2×2×1, shifted off Γ. The DFT code's search for lower electronic states ran on each final structure, and included magnetic ones. HSE06 and PBEsol repeated the main sites as single points on r²SCAN's structures, at 480 and 480 eV. The structures were scaled by 1.000 for PBEsol, which brings the pure host to that functional's own volume. There is no spin–orbit coupling, and no vibration or temperature. Neighbours are listed out to 2.37 Å, or to 1.22 times the nearest one's distance if that is more.", "known_errors": "No segregation energy has been checked against a measurement. Wider or longer cells moved ten guests' energies by 0.003 eV (3%) on average, and at most by 0.019. A search with about three times the starts, and harder shakes, changed one of 32 cases drawn at random by over 0.01 eV: an interstitial H, by 0.08. None of those guests had a lone pair.", "segregation_energy_on_the_site_nearest_the_fault's_middle_eV": {"r2SCAN": -0.126, "HSE06": -0.108, "PBEsol": -0.136}, "agreement": "The methods agree on the sign. They span 0.028, or 23% of their mean size.", "sites": [{"height_ang": 0.92, "segregation_energy_eV": {"r2SCAN": -0.126, "HSE06": -0.108, "PBEsol": -0.136}, "r2SCAN": {"without_the_guest": {"neighbours_ang": "1 N at 1.914, 1 N at 1.942, 1 N at 1.960, 1 N at 2.017", "bader_charge_e": 1.65}, "neighbours_ang": "1 N at 1.941, 1 N at 1.953, 1 N at 1.971, 1 N at 2.048", "move_off_the_site_ang": 0.02, "bader_charge_e": 1.51, "moment_muB": 3.89, "gap_on_a_mesh_that_misses_the_band_edges_eV": 1.72}}, {"height_ang": 2.47, "segregation_energy_eV": {"r2SCAN": 0.01, "HSE06": 0.009, "PBEsol": -0.003}, "r2SCAN": {"without_the_guest": {"neighbours_ang": "1 N at 1.902, 1 N at 1.936, 1 N at 1.945, 1 N at 1.954", "bader_charge_e": 1.68}, "neighbours_ang": "1 N at 1.917, 2 N at 1.960, 1 N at 1.976", "move_off_the_site_ang": 0.01, "bader_charge_e": 1.54, "moment_muB": 3.9, "gap_on_a_mesh_that_misses_the_band_edges_eV": 2.02}}, {"height_ang": 4.07, "segregation_energy_eV": {"r2SCAN": -0.003}, "r2SCAN": {"without_the_guest": {"neighbours_ang": "2 N at 1.945, 2 N at 1.950", "bader_charge_e": 1.67}, "neighbours_ang": "3 N at 1.965, 1 N at 1.970", "move_off_the_site_ang": 0.0, "bader_charge_e": 1.54, "moment_muB": 3.91, "gap_on_a_mesh_that_misses_the_band_edges_eV": 2.08}}, {"height_ang": 5.66, "segregation_energy_eV": {"r2SCAN": 0.001}, "r2SCAN": {"without_the_guest": {"neighbours_ang": "3 N at 1.945, 1 N at 1.954", "bader_charge_e": 1.67}, "neighbours_ang": "3 N at 1.965, 1 N at 1.968", "move_off_the_site_ang": 0.0, "bader_charge_e": 1.54, "moment_muB": 3.91, "gap_on_a_mesh_that_misses_the_band_edges_eV": 2.13}}, {"height_ang": -10.44, "segregation_energy_eV": {"r2SCAN": 0.0}, "r2SCAN": {"without_the_guest": {"neighbours_ang": "3 N at 1.946, 1 N at 1.953", "bader_charge_e": 1.67}, "neighbours_ang": "4 N at 1.966", "move_off_the_site_ang": 0.0, "bader_charge_e": 1.54, "moment_muB": 3.91, "gap_on_a_mesh_that_misses_the_band_edges_eV": 2.16}}, {"height_ang": 12.03, "role": "the reference", "stands_at_eV": 0.0, "r2SCAN": {"without_the_guest": {"neighbours_ang": "3 N at 1.946, 1 N at 1.953", "bader_charge_e": 1.67}, "neighbours_ang": "4 N at 1.966", "move_off_the_site_ang": 0.0, "bader_charge_e": 1.54, "moment_muB": 3.91, "gap_on_a_mesh_that_misses_the_band_edges_eV": 2.16}}], "relaxation_volume_at_the_reference_from_the_cell's_pressure_r2SCAN_ang3": 0.9, "clean_fault_r2SCAN": {"energy_mJ_per_m2": 1021, "expansion_along_the_normal_ang": 0.185, "volume_for_each_site_ang3": 11.47}, "perfect_crystal_r2SCAN": {"space_group": "P6_3mc (186)", "unstrained_cell_to_which_the_indices_refer": {"a_ang": 3.184, "b_ang": 3.184, "c_ang": 5.184, "alpha": 90.0, "beta": 90.0, "gamma": 120.0}, "bulk_modulus_at_fixed_shape_and_sites_GPa": 197, "unstrained_gap_eV": 2.37}, "structures_r2SCAN": {"about": "The atoms are those nearest the guest, in Å from it, with z along the fault's normal.", "cell_ang": [[10.369, 0.0, 0.0], [0.0, 11.029, 0.0], [-2.592, 0.0, 24.063]], "at_a_height_of_0.92_ang": ["Fe 0.000 0.000 0.000", "N 0.643 0.889 1.602", "N -1.953 0.019 0.009", "N 0.652 0.028 -1.859", "N 0.649 -1.943 0.000", "Ga -0.015 -1.873 -1.838", "Ga -0.011 2.706 1.566", "Ga 2.579 0.909 1.566", "Ga -2.603 0.905 1.566", "Ga -0.016 -0.040 3.170", "Ga 2.591 -0.014 -1.846", "Ga -2.601 -0.019 -1.845", "Ga 2.590 -1.882 0.011", "Ga -0.016 -2.801 1.564", "Ga -2.604 -1.889 0.011", "N 3.236 0.027 0.009", "N -1.955 -1.925 -1.839", "Ga -0.011 0.906 -3.407"], "at_the_reference": ["Fe 0.000 0.000 0.000", "N 0.643 0.929 1.609", "N 0.643 0.929 -1.609", "N 0.643 -1.858 0.000", "N -1.968 0.000 0.000", "Ga 2.594 0.921 1.594", "Ga 2.594 -1.840 0.000", "Ga 2.594 0.921 -1.594", "Ga -2.595 0.921 1.595", "Ga -2.595 -1.841 0.000", "Ga -2.595 0.921 -1.595", "Ga -0.003 -0.001 -3.188", "Ga -0.003 -2.760 -1.595", "Ga -0.003 2.761 -1.594", "Ga -0.003 -2.760 1.595", "Ga -0.003 -0.001 3.188", "Ga -0.003 2.761 1.594", "N 3.230 0.000 0.000"]}, "run_times": ["r²SCAN relaxation of the perfect crystal, in the DFT code (4 atoms): 12 s on 8 vCPUs (AMD EPYC).", "a search of a boundary's structures on the learned potential PET-MAD (60 atoms): 46 s on 16 vCPUs (AMD EPYC).", "r²SCAN relaxation of a fault, with single points of it and of the perfect crystal, in the DFT code (60 atoms): 368 s on 16 vCPUs (AMD EPYC).", "a search of a guest's sites and forms on the learned potential PET-MAD (240 atoms): 165 s on 16 vCPUs (AMD EPYC).", "r²SCAN runs of the wide cell without a guest, in the DFT code, 2 runs (240 atoms): 22 to 142 s each on 16 vCPUs (AMD EPYC).", "r²SCAN relaxation and single point of a guest at one site, in the DFT code, 6 runs (240 atoms): 929 to 1,079 s each on 16 vCPUs (AMD EPYC, Intel Xeon).", "HSE06 single points on r²SCAN's structures, in the DFT code (240 atoms): 4,480 s on 32 vCPUs (Intel Xeon).", "PBEsol search for the perfect crystal's volume, in the DFT code (4 atoms): 4 s on 8 vCPUs (AMD EPYC).", "PBEsol single points on r²SCAN's structures, in the DFT code, 3 runs (240 atoms): 543 to 692 s each on 16 vCPUs (Intel Xeon, Intel Xeon 6975P-C)."]}